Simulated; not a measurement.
{"material": "P4/mmm CoPt(001) on P4₂/nmc Zn₃P₂(001)", "family": "metals on semiconductors and insulators", "design": {"substrate": "Zn3P2", "film": "CoPt", "fit": 1}, "method": "One abrupt interface between two stoichiometric slabs in vacuum, at 0 K, with the film strained to the substrate. Indices are on the axes of each space group's standard setting. Each crystal was relaxed beforehand in r²SCAN+rVV10 in VASP. The learned potential PET-MAD ranked its faces and endings, and with D3 chose the arrangement, and but for magnetic metals and some other magnets set the film's thinning and inner displacements and each slab's far face, which DFT holds as they are. r²SCAN+rVV10 in our DFT code (PAW, 480 eV, dipole correction) relaxed up to 6 Å on each side of the interface, and the same atoms of each slab alone, for up to three pairs of endings. The values are those of the pair with the highest work of separation less the cost of its two cuts, which is the potential's less what the bare slabs gain in DFT. Band edges are those of the unstrained bulk crystals in HSE06, plus any spin–orbit shift from r²SCAN in VASP, lined up by the atoms' potentials in each slab's middle, and followed to the interface along any field there.", "check_against_measurements": {"summary": "The barriers were compared with published measurements on 249 pairs, whatever face was measured and with a pair's two barriers related by its measured gap, and were 0.45 eV off for electrons and 0.53 for holes (root mean square), with the largest misses on wide gaps. Their differences between two substrates under one metal beat predicting none, though for electrons only narrowly without the gaps of over 5 eV, but those between two metals on one substrate didn't: they were 0.44 eV off against 0.38, though 70% of those measured at 0.2 eV or more had the right sign. The works were compared with those of 62 pairs, mostly from liquid drops on ceramics or glass and then raised by 28% (the median by which the solid metals' calculated surface energies exceed their liquids' measured surface tensions), and were 0.76 J/m² too high on average, most of all on nitrides, SiC and diamond, and their differences were worse than predicting none (1.04 against 0.54 J/m²). The dipole is unchecked. Where two metals' barriers were calculated to differ by 0.65 eV or more, the measured difference was typically a third of that, so a ranking of metals is the calculation's, and may not hold in real contacts. The 25 electron barriers that were calculated at 0.6 eV or less, with 1.5 eV or more for holes, were 0.5 eV too low on average. About a fifth of the library was added after this comparison: most of its magnets, ordered alloys and semimetals, every crystal of over 24 atoms, and those with Pr, Nd or a noble gas. Eleven electron barriers with those metals, seven of them Cr's, were then 0.77 eV off, or 0.43 without Cr on BN, which was 2.2 eV too low. Three more were stopped unfinished.", "properties": {"electron barrier": {"bar": "missed, with an error in a change of substrate of 0.63 eV, against a bar of 0.40 and 1.31 for predicting no change", "least_change_taken_as_resolved": "0.65 eV"}, "hole barrier": {"bar": "missed, with an error in a change of substrate of 0.80 eV, against a bar of 0.40 and 1.71 for predicting no change", "least_change_taken_as_resolved": "0.8 eV"}}, "failed": {"a barrier's change between two metals on one substrate": "an error of 0.44 eV, against a bar of 0.40 and 0.38 for predicting no change", "work of separation": "an error in a change of 1.04 J/m², against a bar of 0.45 and 0.54 for predicting no change"}}, "known_limit": "Against measurements of liquid metals on crystals with a gap, this method's works of separation did worse than predicting no change. They are those of ideal, clean faces, and can be many times the measured ones, above all on diamond, SiC and nitrides.", "warnings": ["Only those faces of Zn₃P₂ that have small cells were tried, so it may have one of lower energy.", "Nothing tests how far the two crystals would react in time, or whether this interface could be grown. Other faces, endings or oxygen contents can give very different values."], "caution": "Some of these results are doubtful; see the notes after them.", "substrate": {"formula": "Zn3P2", "space_group": "P4_2/nmc", "lattice_lengths_A": [7.996, 7.996, 11.306], "face": "(001)", "cells_in_the_ending": 1, "outer_planes_before_relaxing": "Zn₂, P₂ at 1.2 Å, Zn₄ at 2.7 Å (the cut goes through a plane of P₄, and leaves it partly filled, with P₂)", "on_the_relaxed_bare_face": "each element's outermost atom lies at a depth of 0.0 Å for Zn and 0.6 Å for P", "hse06_gap_eV": 1.17, "r2scan_rvv10_gap_without_spin_orbit_coupling_eV": 0.67, "spin_orbit_coupling_included": true, "bare_ionisation_energy_eV": 3.25, "bare_electron_affinity_eV": 2.08}, "film": {"formula": "CoPt", "space_group": "P4/mmm", "lattice_lengths_A": [2.672, 2.672, 3.711], "face": "(001)", "cells_in_the_ending": 1, "outer_planes_before_relaxing": "Pt, Co at 1.9 Å", "on_the_relaxed_bare_face": "each element's outermost atom lies at a depth of 0.0 Å for Pt and 1.8 Å for Co", "note": "The lattice lengths are the unstrained crystal's, and the bare levels the strained film's.", "bare_work_function_eV": 5.21}, "fit": "9 cells of CoPt(001) on 1 of Zn₃P₂(001), with [010] along [100], in 63.9 Å² and 152 atoms; the film is strained by −0.2% and −0.2% in the plane and +0.3% along its normal", "values": {"electron_barrier_eV": 0.87, "hole_barrier_eV": 0.3, "work_of_separation_J_per_m2": 2.6, "shortest_distance_across_A": 2.28, "interface_dipole_eV": 2.26}, "standard_errors": {"electron_barrier_eV": 0.2, "hole_barrier_eV": 0.2, "interface_dipole_eV": 0.2}, "definitions": {"electron_barrier_eV": "The substrate's conduction edge less the Fermi level.", "hole_barrier_eV": "The Fermi level less the substrate's valence edge.", "work_of_separation_J_per_m2": "The energy to part the interface into two relaxed slabs, with the film still strained.", "shortest_distance_across_A": "The shortest distance between an atom of the substrate and one of the film.", "interface_dipole_eV": "How far joining raises the film's levels against the substrate's, from where a common vacuum level puts them.", "standard_errors": "Rough allowances for tied endings, a field in a slab, charge in r²SCAN's bands or a semimetal's gap on the k-mesh. They aren't statistical, and leave out the method's own error."}, "search": ["the learned potential PET-MAD, with D3's dispersion, relaxed 32 placings of 4 pairs of endings, and has a work of separation of 3.10 J/m² for this one", "Zn₃P₂ ends, before relaxing and in one cell of its face, in Zn₂, P₂ at 1.2 Å, Zn₄ at 2.7 Å (the cut goes through a plane of P₄, and leaves it partly filled, with P₂)", "CoPt ends, before relaxing and in one cell of its face, in Pt, Co at 1.9 Å", "the potential has no spin, and was given Ni in place of Co", "in the search, ferromagnetic CoPt kept its bulk's structure throughout"], "other_endings": ["in the same DFT with Zn₃P₂ ending in P₂, Zn₂ at 1.2 Å, Zn₄ at 1.6 Å, P₄ at 2.9 Å (the cut goes through a plane of P₄, and leaves it partly filled, with P₂) and CoPt ending in Co, Pt at 1.9 Å, which ranks 0.18 J/m² behind: electron barrier 0.73 eV, hole barrier 0.44 eV, dipole +0.19 eV and work of separation 2.41 J/m², with a bare ionisation energy of 4.70 eV for Zn₃P₂, a bare work function of 4.45 eV for CoPt and Co–P nearest across (its joined cell's furthest atom, of Zn, moved 1.25 Å; less sure, for a rearranged joined cell and a rearranged bare slab)", "in the same DFT with Zn₃P₂ ending in P₂, Zn₂ at 1.2 Å, Zn₄ at 1.6 Å, P₄ at 2.9 Å (the cut goes through a plane of P₄, and leaves it partly filled, with P₂), which ranks 0.20 J/m² behind: electron barrier 0.91 eV, hole barrier 0.26 eV, dipole +0.78 eV and work of separation 2.36 J/m², with a bare ionisation energy of 4.70 eV for Zn₃P₂ and Pt–P nearest across (its joined cell's furthest atom, of Zn, moved 1.47 Å; less sure, for charge in r²SCAN's own bands, a rearranged joined cell and a rearranged bare slab)"], "bonding": "shortest distance across 2.28 Å (Pt–P, the film's atom first); contacts within 1.17 times their covalent radii and 0.7 Å of both atoms' shortest: Pt–P 12.5 per nm² at 2.28–2.47 Å, Pt–Zn 26.6 per nm² at 2.53–2.93 Å", "structure": {"cell_A": [[7.996, 0.0, 0.0], [0.0, 7.996, 0.0], [0.0, 0.0, 50.4]], "symbols": "Zn Zn P P Zn Zn Zn Zn P P P P Zn Zn Zn Zn Zn Zn P P P P Zn Zn Zn Zn Zn Zn P P P P Zn Zn Zn Zn Zn Zn P P P P Zn Zn Zn Zn Zn Zn P P P P Zn Zn Zn Zn Zn Zn P P P P Zn Zn Zn Zn Zn Zn P P P P Zn Zn Zn Zn P P Zn Zn Co Pt Co Pt Co Pt Co Pt Co Pt Co Pt Co Pt Co Pt Co Pt Co Pt Co Pt Co Pt Co Pt Co Pt Co Pt Co Pt Co Pt Co Pt Co Pt Co Pt Co Pt Co Pt Co Pt Co Pt Co Pt Co Pt Co Pt Co Pt Co Pt Co Pt Co Pt Co Pt Co Pt Co Pt Co Pt Co Pt", "substrate_atoms": 80, "positions_from_the_learned_potential_A": [[3.96, 5.95, 6.65], [3.96, 2.06, 6.64], [4.02, 0.01, 7.29], [3.98, 4.0, 7.56], [2.39, 0.01, 8.98], [5.63, 7.99, 8.99], [5.62, 3.99, 9.27], [2.35, 4.0, 9.29], [6.04, 1.93, 10.17], [1.95, 1.93, 10.17], [1.97, 6.07, 10.16], [6.05, 6.06, 10.16], [4.01, 5.79, 11.4], [4.0, 2.2, 11.4], [8.0, 2.27, 11.44], [0.01, 5.72, 11.42], [6.02, 7.98, 11.87], [1.97, 7.98, 11.87], [4.0, 0.0, 12.94], [4.0, 4.0, 12.95], [0.0, 0.0, 13.03], [0.0, 4.0, 13.05], [5.97, 4.0, 14.16], [2.02, 4.0, 14.16], [4.0, 1.74, 14.51], [4.0, 6.26, 14.51], [0.0, 6.26, 14.61], [0.0, 1.74, 14.61], [5.97, 2.03, 15.82], [2.03, 2.03, 15.82], [2.03, 5.97, 15.82], [5.97, 5.97, 15.82], [6.26, 0.0, 17.03], [1.74, 0.0, 17.03], [1.74, 4.0, 17.13], [6.26, 4.0, 17.13], [4.0, 5.97, 17.48], [4.0, 2.02, 17.48], [4.0, 0.0, 18.59], [0.0, 0.0, 18.61], [4.0, 4.0, 18.68], [0.0, 4.0, 18.7], [0.0, 6.02, 19.82], [0.0, 1.97, 19.82], [2.26, 0.0, 20.17], [5.74, 0.0, 20.17], [5.74, 4.0, 20.27], [2.26, 4.0, 20.27], [6.03, 1.97, 21.47], [1.97, 1.97, 21.47], [1.97, 6.03, 21.47], [6.03, 6.03, 21.47], [4.0, 5.74, 22.68], [4.0, 2.26, 22.68], [0.0, 2.26, 22.78], [0.0, 5.74, 22.78], [6.02, 0.0, 23.13], [1.97, 0.0, 23.13], [4.0, 0.0, 24.25], [4.05, 4.0, 24.21], [0.0, 7.96, 24.41], [0.12, 4.01, 24.36], [6.04, 3.9, 25.39], [2.17, 3.94, 25.59], [4.04, 1.62, 25.9], [3.84, 6.24, 25.74], [0.1, 5.99, 25.89], [0.28, 1.81, 25.92], [6.08, 2.06, 26.94], [2.19, 2.08, 27.23], [2.05, 5.97, 27.2], [5.74, 5.83, 26.99], [6.83, 7.89, 27.15], [2.42, 0.02, 28.51], [2.44, 4.08, 28.63], [5.14, 4.54, 28.9], [7.87, 7.4, 29.33], [7.86, 4.41, 29.31], [5.0, 7.18, 28.93], [5.11, 1.9, 28.99], [2.5, 4.56, 43.76], [3.83, 3.22, 41.9], [2.5, 4.56, 40.04], [3.83, 3.22, 38.18], [2.5, 4.56, 36.32], [3.83, 3.22, 34.45], [2.5, 4.56, 32.59], [3.83, 3.22, 30.73], [5.16, 4.56, 43.76], [6.5, 3.22, 41.9], [5.16, 4.56, 40.04], [6.5, 3.22, 38.18], [5.16, 4.56, 36.32], [6.5, 3.22, 34.45], [5.16, 4.56, 32.59], [6.5, 3.22, 30.73], [7.83, 4.56, 43.76], [1.16, 3.22, 41.9], [7.83, 4.56, 40.04], [1.16, 3.22, 38.18], [7.83, 4.56, 36.32], [1.16, 3.22, 34.45], [7.83, 4.56, 32.59], [1.16, 3.22, 30.73], [2.5, 1.89, 43.76], [3.83, 0.56, 41.9], [2.5, 1.89, 40.04], [3.83, 0.56, 38.18], [2.5, 1.89, 36.32], [3.83, 0.56, 34.45], [2.5, 1.89, 32.59], [3.83, 0.56, 30.73], [5.16, 1.89, 43.76], [6.5, 0.56, 41.9], [5.16, 1.89, 40.04], [6.5, 0.56, 38.18], [5.16, 1.89, 36.32], [6.5, 0.56, 34.45], [5.16, 1.89, 32.59], [6.5, 0.56, 30.73], [7.83, 1.89, 43.76], [1.16, 0.56, 41.9], [7.83, 1.89, 40.04], [1.16, 0.56, 38.18], [7.83, 1.89, 36.32], [1.16, 0.56, 34.45], [7.83, 1.89, 32.59], [1.16, 0.56, 30.73], [2.5, 7.22, 43.76], [3.83, 5.89, 41.9], [2.5, 7.22, 40.04], [3.83, 5.89, 38.18], [2.5, 7.22, 36.32], [3.83, 5.89, 34.45], [2.5, 7.22, 32.59], [3.83, 5.89, 30.73], [5.16, 7.22, 43.76], [6.5, 5.89, 41.9], [5.16, 7.22, 40.04], [6.5, 5.89, 38.18], [5.16, 7.22, 36.32], [6.5, 5.89, 34.45], [5.16, 7.22, 32.59], [6.5, 5.89, 30.73], [7.83, 7.22, 43.76], [1.16, 5.89, 41.9], [7.83, 7.22, 40.04], [1.16, 5.89, 38.18], [7.83, 7.22, 36.32], [1.16, 5.89, 34.45], [7.83, 7.22, 32.59], [1.16, 5.89, 30.73]], "relaxed_positions_A": [[3.96, 5.95, 6.65], [3.96, 2.06, 6.64], [4.02, 0.01, 7.29], [3.98, 4.0, 7.56], [2.39, 0.01, 8.98], [5.63, 7.99, 8.99], [5.62, 3.99, 9.27], [2.35, 4.0, 9.29], [6.04, 1.93, 10.17], [1.95, 1.93, 10.17], [1.97, 6.07, 10.16], [6.05, 6.06, 10.16], [4.01, 5.79, 11.4], [4.0, 2.2, 11.4], [8.0, 2.27, 11.44], [0.01, 5.72, 11.42], [6.02, 7.98, 11.87], [1.97, 7.98, 11.87], [4.0, 0.0, 12.94], [4.0, 4.0, 12.95], [0.0, 0.0, 13.03], [0.0, 4.0, 13.05], [5.97, 4.0, 14.16], [2.02, 4.0, 14.16], [4.0, 1.74, 14.51], [4.0, 6.26, 14.51], [0.0, 6.26, 14.61], [0.0, 1.74, 14.61], [5.97, 2.03, 15.82], [2.03, 2.03, 15.82], [2.03, 5.97, 15.82], [5.97, 5.97, 15.82], [6.26, 0.0, 17.03], [1.74, 0.0, 17.03], [1.74, 4.0, 17.13], [6.26, 4.0, 17.13], [4.0, 5.97, 17.48], [4.0, 2.02, 17.48], [4.0, 0.0, 18.59], [0.0, 0.0, 18.61], [4.0, 4.0, 18.68], [0.0, 4.0, 18.7], [0.0, 6.02, 19.82], [0.0, 1.97, 19.82], [2.26, 0.0, 20.17], [5.74, 0.0, 20.17], [5.74, 4.0, 20.27], [2.26, 4.0, 20.27], [6.03, 1.97, 21.47], [1.97, 1.97, 21.47], [1.97, 6.03, 21.47], [6.03, 6.03, 21.47], [4.0, 5.74, 22.68], [4.0, 2.26, 22.68], [0.0, 2.26, 22.78], [0.0, 5.74, 22.78], [6.02, 0.0, 23.13], [1.97, 0.0, 23.13], [4.0, 0.0, 24.25], [4.06, 3.99, 24.22], [0.0, 7.95, 24.41], [0.13, 4.0, 24.36], [6.04, 3.91, 25.41], [2.17, 3.93, 25.56], [4.0, 1.61, 25.9], [3.86, 6.2, 25.7], [0.12, 5.98, 25.9], [0.25, 1.85, 25.9], [6.04, 2.04, 26.94], [2.14, 2.07, 27.23], [2.09, 5.98, 27.2], [5.76, 5.84, 26.99], [6.89, 7.9, 27.18], [2.4, 0.04, 28.52], [2.43, 4.04, 28.61], [5.12, 4.52, 28.9], [7.84, 7.51, 29.38], [7.84, 4.3, 29.35], [4.93, 7.17, 28.92], [5.14, 1.9, 29.02], [2.5, 4.56, 43.77], [3.83, 3.23, 41.91], [2.5, 4.56, 40.05], [3.83, 3.23, 38.19], [2.5, 4.56, 36.33], [3.83, 3.23, 34.49], [2.5, 4.57, 32.62], [3.8, 3.24, 30.74], [5.16, 4.56, 43.77], [6.5, 3.23, 41.91], [5.16, 4.56, 40.05], [6.5, 3.23, 38.19], [5.16, 4.56, 36.33], [6.49, 3.23, 34.47], [5.14, 4.57, 32.62], [6.48, 3.21, 30.87], [7.83, 4.56, 43.77], [1.16, 3.23, 41.91], [7.83, 4.56, 40.05], [1.16, 3.23, 38.19], [7.83, 4.56, 36.33], [1.17, 3.23, 34.48], [7.85, 4.62, 32.63], [1.19, 3.22, 30.87], [2.5, 1.9, 43.77], [3.83, 0.56, 41.91], [2.5, 1.9, 40.05], [3.83, 0.56, 38.19], [2.5, 1.9, 36.33], [3.83, 0.56, 34.5], [2.58, 1.88, 32.63], [3.79, 0.56, 30.72], [5.16, 1.9, 43.77], [6.5, 0.56, 41.91], [5.16, 1.9, 40.05], [6.5, 0.56, 38.19], [5.16, 1.9, 36.33], [6.49, 0.56, 34.47], [5.08, 1.89, 32.64], [6.46, 0.59, 30.88], [7.83, 1.9, 43.77], [1.16, 0.56, 41.91], [7.83, 1.9, 40.05], [1.16, 0.56, 38.19], [7.83, 1.9, 36.33], [1.17, 0.56, 34.47], [7.83, 1.9, 32.64], [1.19, 0.6, 30.86], [2.5, 7.23, 43.77], [3.83, 5.89, 41.91], [2.5, 7.23, 40.05], [3.83, 5.89, 38.19], [2.5, 7.23, 36.33], [3.83, 5.89, 34.48], [2.51, 7.22, 32.61], [3.82, 5.88, 30.85], [5.16, 7.23, 43.77], [6.5, 5.89, 41.91], [5.16, 7.23, 40.05], [6.5, 5.89, 38.19], [5.16, 7.23, 36.33], [6.49, 5.9, 34.47], [5.13, 7.22, 32.62], [6.51, 5.91, 30.67], [7.83, 7.23, 43.77], [1.16, 5.89, 41.91], [7.83, 7.23, 40.05], [1.16, 5.89, 38.19], [7.83, 7.23, 36.33], [1.17, 5.9, 34.48], [7.85, 7.18, 32.63], [1.2, 5.9, 30.51]], "largest_force_eV_per_A": 0.056}, "notes_on_the_results": {"warnings": ["Zn₃P₂'s bare levels, and so the dipole, are those of its partly filled plane, and may be far from a real surface's. So may the line-up, where the crystals hardly bond.", "The Fermi level has reached r²SCAN's own valence band, whose carriers hold it back, so the barriers are less sure. The edges are read just behind the relaxed atoms.", "The joined cell has rearranged, moving an atom of Zn in Zn₃P₂ by 3.9 Å, and another search could end elsewhere.", "The crystals have begun to react or mix, and the values include that. These atoms have lost at least half of their shortest bonds to their own crystal, and are bonded to the other: 1 P of Zn₃P₂ (from Zn to Pt) and 1 Zn of Zn₃P₂ (from P to Pt)."]}, "run_times": ["structure search with the learned potential PET-MAD and D3 (152 atoms): 381 s on 16 vCPUs (Intel Xeon).", "r²SCAN+rVV10 potentials and edges of a bulk crystal in our DFT code (40 atoms): 21 s on 16 vCPUs (AMD EPYC).", "HSE06 band edges of a bulk crystal in our DFT code (40 atoms): 12 s on 60 vCPUs (AMD EPYC).", "r²SCAN+rVV10 relaxation of a slab in our DFT code, 7 runs (72 to 152 atoms): 68 to 2,331 s each on 16 vCPUs (AMD EPYC, Intel Xeon).", "r²SCAN+rVV10 single point of a slab in our DFT code, 3 runs (152 atoms): 1,862 to 2,465 s each on 60 vCPUs (Intel Xeon).", "r²SCAN+rVV10 single point of a slab in our DFT code, 4 runs (72 to 80 atoms): 84 to 735 s each on 16 vCPUs (AMD EPYC, Intel Xeon)."]}